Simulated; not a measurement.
{"material": "amorphous Si₇₆Sr₁₅Ti₉ oxynitride with 7% N", "family": "silicate, aluminate and oxynitride glasses", "design": {"Al": 0, "Mg": 0, "Sr": 15, "La": 0, "Y": 0, "Sc": 0, "Ta": 0, "Ti": 9, "nitrogen": 7}, "nominal_atomic_percent": {"Si": 27.27, "Sr": 5.38, "Ti": 3.23, "O": 59.64, "N": 4.49}, "method": "One small cell of this glass, which a learned potential quenched from the melt. r²SCAN in the DFT code relaxed the atoms without spin, in a cell whose volume the potential had set, and HSE06 was run on the result. A gap lies between a cell's highest filled and lowest empty levels at Γ, so tail and defect states count. The formation energy is from the elements' crystals and O₂ and N₂ molecules, with no correction. The quench is many orders of magnitude faster than any real melt's, and the glass has no hydrogen or pores, so a deposited film may be denser or lighter. This composition may crystallise, unmix or lose nitrogen when it is really melted.", "check_against_measurements": "None of these values has been checked against measurements.", "atoms_in_the_cell": {"N": 4, "O": 48, "Si": 22, "Sr": 4, "Ti": 3}, "shows_crystalline_order": false, "formation_energy_ev_per_atom": -2.823, "r2scan_gap_ev": 2.959, "hse06_gap_ev": 4.296, "relaxation": {"converged": true, "steps": 9, "energy_change_ev": -0.126, "largest_force_left_ev_per_angstrom": 0.057}, "structure_from_the_learned_potential": {"cubic_cell_side_angstrom": 10.611, "positions_angstrom": {"N": [[4.989, 1.094, 8.964], [7.538, 1.773, 8.113], [6.33, 2.732, 0.044], [3.506, 1.714, 0.801]], "O": [[3.827, 2.597, 6.778], [9.386, 4.257, 4.589], [4.781, 6.189, 10.111], [4.889, 8.366, 5.801], [3.139, 7.165, 1.376], [8.356, 1.354, 4.32], [7.761, 6.614, 3.353], [1.853, 10.205, 5.559], [7.684, 5.465, 0.995], [6.092, 4.001, 7.998], [1.247, 3.555, 0.375], [5.66, 0.039, 0.884], [2.308, 9.671, 0.942], [9.703, 3.574, 7.138], [2.194, 8.657, 3.397], [10.212, 2.027, 9.513], [1.175, 6.549, 8.49], [5.37, 5.975, 2.085], [9.444, 9.469, 4.255], [9.313, 3.11, 1.151], [0.759, 1.185, 1.069], [6.748, 7.608, 9.249], [5.142, 6.462, 7.556], [4.21, 10.265, 4.31], [2.41, 0.737, 7.918], [2.895, 3.85, 4.524], [2.705, 6.913, 6.314], [0.108, 5.936, 6.118], [2.062, 4.48, 7.011], [6.681, 3.596, 5.154], [8.164, 4.01, 9.728], [0.56, 7.621, 1.49], [6.627, 8.112, 1.442], [4.097, 8.46, 8.897], [8.07, 5.555, 6.511], [5.487, 0.333, 6.517], [7.174, 9.794, 8.003], [2.246, 0.638, 3.068], [1.41, 2.191, 5.913], [3.16, 3.059, 9.227], [7.215, 3.401, 2.434], [7.882, 9.739, 10.458], [5.001, 5.716, 5.293], [6.81, 9.798, 4.626], [9.318, 8.189, 8.928], [3.566, 4.486, 1.004], [7.808, 10.382, 2.338], [10.481, 0.547, 7.174]], "Si": [[6.942, 6.576, 2.012], [2.26, 0.659, 1.45], [2.577, 3.343, 5.966], [6.975, 9.691, 1.168], [1.37, 0.753, 6.6], [5.177, 1.397, 0.089], [7.724, 3.728, 0.819], [0.004, 2.468, 0.409], [6.31, 0.559, 7.914], [7.867, 8.805, 9.106], [9.486, 4.827, 6.124], [1.992, 8.251, 1.799], [1.518, 5.983, 7.043], [4.338, 6.915, 6.185], [5.171, 7.31, 8.996], [4.175, 6.017, 0.958], [5.389, 9.834, 5.337], [6.954, 3.116, 9.061], [3.629, 1.857, 8.213], [2.616, 10.078, 4.119], [2.855, 3.236, 0.197], [8.186, 10.352, 3.93]], "Sr": [[4.83, 3.909, 3.379], [1.81, 8.886, 8.999], [9.877, 6.192, 10.066], [9.989, 7.302, 3.791]], "Ti": [[8.04, 3.103, 4.039], [6.344, 4.923, 6.454], [9.45, 1.926, 7.896]]}}, "structure_relaxed_by_dft": {"cubic_cell_side_angstrom": 10.611, "positions_angstrom": {"N": [[4.983, 1.094, 8.949], [7.526, 1.764, 8.133], [6.317, 2.714, 0.064], [3.465, 1.711, 0.773]], "O": [[3.823, 2.585, 6.731], [9.403, 4.219, 4.633], [4.812, 6.188, 10.087], [4.865, 8.374, 5.818], [3.124, 7.187, 1.289], [8.287, 1.351, 4.359], [7.724, 6.597, 3.354], [1.825, 10.196, 5.541], [7.65, 5.463, 0.986], [6.094, 4.009, 8.022], [1.229, 3.536, 0.327], [5.612, 0.018, 0.867], [2.267, 9.671, 0.943], [9.749, 3.568, 7.19], [2.233, 8.65, 3.388], [10.198, 1.968, 9.538], [1.214, 6.549, 8.516], [5.332, 5.981, 2.07], [9.442, 9.519, 4.229], [9.312, 3.119, 1.162], [0.729, 1.186, 1.102], [6.831, 7.583, 9.272], [5.222, 6.482, 7.557], [4.206, 10.293, 4.331], [2.385, 0.747, 7.876], [2.888, 3.91, 4.517], [2.741, 6.882, 6.366], [0.132, 5.917, 6.151], [2.064, 4.441, 7.034], [6.702, 3.621, 5.197], [8.16, 3.981, 9.738], [0.545, 7.599, 1.547], [6.642, 8.106, 1.433], [4.206, 8.492, 8.908], [8.116, 5.538, 6.555], [5.493, 0.338, 6.509], [7.16, 9.769, 7.99], [2.255, 0.637, 3.069], [1.418, 2.195, 5.835], [3.155, 3.058, 9.187], [7.219, 3.414, 2.462], [7.855, 9.764, 10.446], [5.045, 5.718, 5.316], [6.803, 9.744, 4.621], [9.359, 8.263, 8.908], [3.532, 4.497, 0.946], [7.761, 10.405, 2.338], [10.451, 0.584, 7.13]], "Si": [[6.913, 6.574, 2.016], [2.227, 0.649, 1.454], [2.574, 3.35, 5.934], [6.949, 9.693, 1.16], [1.343, 0.775, 6.553], [5.149, 1.38, 0.088], [7.713, 3.737, 0.836], [10.594, 2.457, 0.416], [6.315, 0.539, 7.905], [7.897, 8.827, 9.106], [9.527, 4.794, 6.149], [1.975, 8.237, 1.8], [1.546, 5.957, 7.078], [4.369, 6.904, 6.204], [5.25, 7.322, 9.004], [4.168, 6.018, 0.914], [5.39, 9.827, 5.34], [6.94, 3.101, 9.083], [3.629, 1.853, 8.17], [2.62, 10.074, 4.117], [2.834, 3.238, 0.15], [8.158, 10.357, 3.924]], "Sr": [[4.852, 3.973, 3.438], [1.913, 8.866, 8.972], [9.819, 6.233, 10.009], [9.93, 7.329, 3.822]], "Ti": [[8.039, 3.1, 4.057], [6.388, 4.935, 6.497], [9.437, 1.918, 7.923]]}}, "run_times": ["a learned potential's quench at 7 K/ps in LAMMPS, 4 melts to a run, 4 runs (399 to 401 atoms): 3,198 to 4,143 s each on 4 vCPUs (AMD EPYC).", "a learned potential's quench of 6 small cells in LAMMPS (81 atoms): 224 s on 4 vCPUs (AMD EPYC).", "r²SCAN relaxation, 6 runs (78 to 83 atoms): 26 to 60 s each on 16 vCPUs (AMD EPYC).", "r²SCAN single point, 6 runs (78 to 83 atoms): 7 to 14 s each on 16 vCPUs (AMD EPYC, Intel Xeon).", "HSE06 single point, 6 runs (78 to 83 atoms): 12 to 38 s each on 16 vCPUs (AMD EPYC, Intel Xeon)."]}